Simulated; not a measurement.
{"material": "Fdd2 PtF₄(110) on P2₁/c SrNb₂O₆(101)", "family": "junctions of semiconductors and insulators", "design": {"substrate": "SrNb2O6", "film": "PtF4", "fit": 1}, "method": "One abrupt interface between two stoichiometric slabs in vacuum, at 0 K, with the film strained to the substrate. Indices are on the axes of each space group's standard setting. Each crystal was relaxed beforehand in r²SCAN+rVV10 in VASP. The learned potential PET-MAD ranked its faces and endings, and with D3 chose the arrangement, and but for magnetic metals and some other magnets set the film's thinning and inner displacements and each slab's far face, which DFT holds as they are. r²SCAN+rVV10 in our DFT code (PAW, 480 eV, dipole correction) relaxed up to 6 Å on each side of the interface, and the same atoms of each slab alone, for up to three pairs of endings. The values are those of the pair with the highest work of separation less the cost of its two cuts, which is the potential's less what the bare slabs gain in DFT. Band edges are those of the unstrained bulk crystals in HSE06, plus any spin–orbit shift from r²SCAN in VASP, lined up by the atoms' potentials in each slab's middle, and followed to the interface along any field there.", "check_against_measurements": {"summary": "The valence offsets were compared with published measurements on 103 pairs, whatever face was measured, and the conduction offsets on 40, many of them derived from measured gaps. They were 0.91 and 0.93 eV off (root mean square). Half of the valence offsets were within 0.38 eV, but 19 missed by over 1 eV, and the worst by 3.9 eV. Sorted afterwards, those with a face that is said to be made neutral by a partly filled plane, or with a warning of a field, did no better than predicting no change, and those with a gap of over 6 eV were about 1.2 eV off. The work and the dipole are unchecked. About a fifth of the library was added after this comparison: most of its magnets, ordered alloys and semimetals, every crystal of over 24 atoms, and those with Pr, Nd or a noble gas.", "properties": {"valence offset": {"bar": "missed, with a mean error in a change of 0.92 eV, against a bar of 0.35 and 1.76 for predicting no change", "least_change_taken_as_resolved": "0.95 eV"}, "conduction offset": {"bar": "missed, with a mean error in a change of 0.70 eV, against a bar of 0.35 and 1.42 for predicting no change", "least_change_taken_as_resolved": "0.95 eV"}}}, "warnings": ["Only those faces of SrNb₂O₆ that have small cells were tried, so it may have one of lower energy.", "Nothing tests how far the two crystals would react in time, or whether this interface could be grown. Other faces, endings or oxygen contents can give very different values."], "caution": "Some of these results are doubtful; see the notes after them.", "substrate": {"formula": "SrNb2O6", "space_group": "P2_1/c", "lattice_lengths_A": [7.688, 5.586, 11.003], "face": "(101)", "cells_in_the_ending": 1, "outer_planes_before_relaxing": "O, O₂ at 0.6 Å, Nb₂O₂ at 1.0 Å, SrO at 1.5 Å (the cut goes through a plane of O₂, and leaves it partly filled, with O)", "on_the_relaxed_bare_face": "each element's outermost atom lies at a depth of 0.0 Å for O, 1.4 Å for Sr and 1.5 Å for Nb", "hse06_gap_eV": 4.51, "r2scan_rvv10_gap_without_spin_orbit_coupling_eV": 3.51, "spin_orbit_coupling_included": true, "bare_ionisation_energy_eV": 8.46, "bare_electron_affinity_eV": 3.95}, "film": {"formula": "PtF4", "space_group": "Fdd2", "lattice_lengths_A": [9.236, 9.595, 5.534], "face": "(110)", "cells_in_the_ending": 1, "outer_planes_before_relaxing": "F, F at 0.6 Å, Pt₂F₂ at 1.8 Å, F₂ at 2.2 Å (the cut goes through a plane of F₂, and leaves it partly filled, with F)", "on_the_relaxed_bare_face": "each element's outermost atom lies at a depth of 0.0 Å for F and 1.9 Å for Pt", "note": "The lattice lengths are the unstrained crystal's, and the bare levels the strained film's.", "hse06_gap_eV": 3.3, "r2scan_rvv10_gap_without_spin_orbit_coupling_eV": 1.82, "spin_orbit_coupling_included": true, "bare_ionisation_energy_eV": 9.94, "bare_electron_affinity_eV": 6.63}, "fit": "2 cells of PtF₄(110) on 1 of SrNb₂O₆(101), with [001] along [010], in 75.2 Å² and 228 atoms; the film is strained by +1.1% and +0.9% in the plane and −0.4% along its normal", "values": {"valence_offset_eV": -0.56, "conduction_offset_eV": -1.77, "work_of_separation_J_per_m2": 1.55, "shortest_distance_across_A": 1.99, "interface_dipole_eV": 0.91, "alignment": "staggered (type II), with the lower conduction edge in PtF₄ and the higher valence edge in SrNb₂O₆"}, "standard_errors": {}, "definitions": {"valence_offset_eV": "The film's valence edge less the substrate's.", "conduction_offset_eV": "The film's conduction edge less the substrate's.", "work_of_separation_J_per_m2": "The energy to part the interface into two relaxed slabs, with the film still strained.", "shortest_distance_across_A": "The shortest distance between an atom of the substrate and one of the film.", "interface_dipole_eV": "How far joining raises the film's levels against the substrate's, from where a common vacuum level puts them."}, "search": ["the learned potential PET-MAD, with D3's dispersion, relaxed 32 placings, and has a work of separation of 1.63 J/m² for this one", "SrNb₂O₆ ends, before relaxing and in one cell of its face, in O, O₂ at 0.6 Å, Nb₂O₂ at 1.0 Å, SrO at 1.5 Å (the cut goes through a plane of O₂, and leaves it partly filled, with O)", "PtF₄ ends, before relaxing and in one cell of its face, in F, F at 0.6 Å, Pt₂F₂ at 1.8 Å, F₂ at 2.2 Å (the cut goes through a plane of F₂, and leaves it partly filled, with F)"], "other_endings": [], "bonding": "shortest distance across 1.99 Å (Pt–O, the film's atom first); contacts within 1.17 times their covalent radii and 0.7 Å of both atoms' shortest: Pt–O 2.7 per nm² at 1.99 Å, F–Nb 4.0 per nm² at 2.30–2.47 Å, F–Sr 5.3 per nm² at 2.39–2.72 Å", "structure": {"cell_A": [[5.586, 0.0, 0.0], [0.0, 13.462, 0.0], [0.0, 0.0, 53.76]], "symbols": "O O O O Nb O Nb Sr O O Sr Nb O Nb O O O O O O O O Nb O Nb Sr O O Sr Nb O Nb O O O O O O O O Nb O Nb Sr O O Sr Nb O Nb O O O O O O O O Nb O Nb Sr O O Sr Nb O Nb O O O O O O O O Nb O Nb Sr O O Sr Nb O Nb O O O O O O O O Nb O Nb Sr O O Sr Nb O Nb O O O O F F F F Pt Pt F F F F F F F F Pt Pt F F F F F F F F Pt Pt F F F F F F F F Pt Pt F F F F F F F F Pt Pt F F F F F F F F Pt Pt F F F F F F F F Pt Pt F F F F F F F F Pt Pt F F F F F F F F Pt Pt F F F F F F F F Pt Pt F F F F F F F F Pt Pt F F F F F F F F Pt Pt F F F F", "substrate_atoms": 108, "positions_from_the_learned_potential_A": [[3.03, 0.46, 7.25], [4.66, 6.92, 7.67], [0.66, 4.1, 8.09], [3.69, 10.93, 8.19], [2.61, 1.32, 8.69], [1.75, 8.81, 8.28], [0.17, 7.81, 8.75], [2.81, 5.28, 8.67], [3.66, 2.92, 8.74], [0.7, 1.45, 8.93], [5.27, 12.52, 9.18], [2.9, 9.95, 9.41], [4.67, 8.91, 9.76], [5.56, 3.25, 9.48], [0.96, 6.52, 9.81], [3.14, 0.13, 10.0], [1.52, 11.08, 10.11], [4.48, 4.79, 10.42], [1.3, 3.92, 10.68], [3.95, 11.17, 10.91], [2.47, 8.63, 11.2], [4.81, 2.1, 11.3], [0.23, 5.6, 11.59], [0.78, 13.23, 11.52], [2.58, 12.29, 11.62], [0.18, 9.73, 11.95], [4.84, 7.16, 12.04], [2.07, 6.02, 12.23], [3.04, 3.6, 12.4], [5.39, 0.97, 12.63], [3.58, 13.45, 12.72], [2.94, 7.65, 12.7], [2.0, 11.12, 12.96], [5.4, 4.56, 13.07], [1.23, 2.04, 13.33], [4.02, 9.25, 13.65], [1.57, 8.47, 13.76], [4.36, 2.21, 14.08], [0.18, 13.16, 14.34], [3.59, 6.59, 14.45], [2.64, 10.11, 14.68], [2.01, 4.27, 14.71], [0.19, 3.32, 14.75], [2.6, 0.67, 15.03], [3.55, 11.69, 15.21], [0.76, 10.55, 15.34], [5.39, 8.1, 15.52], [2.99, 5.45, 15.81], [4.8, 4.5, 15.84], [5.43, 12.12, 15.87], [0.8, 2.18, 16.1], [2.98, 9.07, 16.21], [1.57, 6.56, 16.47], [4.36, 0.3, 16.8], [1.22, 12.99, 16.9], [4.02, 6.73, 17.22], [2.61, 4.22, 17.48], [4.79, 11.11, 17.59], [0.15, 1.17, 17.83], [0.78, 8.79, 17.85], [2.6, 7.84, 17.89], [0.2, 5.19, 18.18], [4.83, 2.74, 18.35], [2.04, 1.6, 18.48], [2.99, 12.62, 18.66], [5.39, 9.97, 18.95], [3.58, 9.02, 18.98], [2.95, 3.18, 19.01], [2.0, 6.7, 19.24], [5.4, 0.13, 19.35], [1.23, 11.08, 19.61], [4.02, 4.82, 19.94], [1.57, 4.04, 20.04], [4.36, 11.25, 20.36], [0.19, 8.73, 20.59], [3.57, 2.12, 20.73], [2.64, 5.66, 21.01], [2.04, 13.23, 21.09], [0.21, 12.3, 21.09], [2.64, 9.71, 21.4], [3.56, 7.24, 21.51], [0.74, 6.08, 21.63], [5.38, 3.61, 21.75], [3.03, 1.01, 22.12], [4.83, 0.05, 22.17], [5.45, 7.72, 22.11], [0.72, 11.13, 22.39], [3.01, 4.63, 22.47], [1.57, 2.07, 22.78], [4.4, 9.17, 23.18], [1.3, 8.49, 23.09], [4.04, 2.27, 23.48], [2.77, 13.38, 24.0], [4.91, 6.71, 23.98], [0.19, 10.03, 24.24], [0.74, 4.29, 24.06], [2.56, 3.26, 24.23], [0.19, 0.76, 24.61], [4.78, 11.57, 24.85], [2.1, 10.78, 24.5], [2.57, 7.62, 25.07], [5.26, 5.36, 25.11], [3.48, 4.7, 25.15], [2.93, 12.14, 25.34], [1.91, 2.27, 25.51], [0.62, 8.98, 25.59], [0.95, 6.13, 26.33], [1.53, 12.89, 26.4], [1.56, 0.32, 46.51], [2.36, 3.31, 46.44], [0.24, 5.45, 44.82], [2.96, 5.42, 44.89], [2.87, 3.46, 44.68], [1.51, 0.09, 44.66], [2.96, 1.51, 44.49], [0.25, 1.47, 44.47], [1.82, 3.69, 43.12], [4.29, 3.6, 43.16], [1.55, 13.28, 42.64], [4.4, 13.28, 42.59], [3.03, 1.96, 41.42], [0.18, 1.93, 41.48], [0.11, 13.43, 41.25], [4.3, 3.32, 41.23], [0.18, 4.74, 41.05], [3.03, 4.68, 40.96], [4.4, 0.14, 39.88], [1.62, 0.12, 39.87], [4.41, 3.02, 39.29], [1.61, 3.0, 39.28], [0.23, 5.25, 38.18], [3.02, 5.14, 38.17], [2.91, 3.19, 37.92], [1.55, 13.28, 37.92], [3.01, 1.24, 37.68], [0.22, 1.12, 37.67], [1.61, 3.38, 36.57], [4.41, 3.36, 36.56], [1.62, 12.99, 35.98], [4.4, 12.97, 35.96], [3.02, 1.75, 34.86], [0.22, 1.64, 34.86], [0.12, 13.16, 34.61], [4.35, 3.06, 34.61], [0.21, 4.48, 34.37], [3.01, 4.35, 34.36], [4.4, 13.34, 33.25], [1.62, 13.33, 33.25], [4.41, 2.76, 32.66], [1.61, 2.75, 32.65], [0.28, 4.95, 31.56], [2.98, 4.89, 31.54], [2.91, 2.93, 31.31], [1.55, 13.03, 31.3], [3.0, 0.98, 31.08], [0.26, 0.92, 31.06], [1.62, 3.11, 29.96], [4.43, 3.09, 30.0], [1.55, 6.07, 29.32], [4.43, 6.11, 29.62], [3.19, 1.39, 28.25], [0.39, 1.37, 28.2], [0.25, 12.88, 27.95], [4.47, 2.75, 28.06], [0.23, 4.26, 27.84], [3.15, 4.08, 27.85], [4.43, 13.29, 26.62], [4.69, 2.53, 26.15], [1.56, 7.05, 46.51], [2.36, 10.04, 46.44], [0.24, 12.18, 44.82], [2.96, 12.15, 44.89], [2.87, 10.19, 44.68], [1.51, 6.82, 44.66], [2.96, 8.24, 44.49], [0.25, 8.21, 44.47], [1.82, 10.42, 43.12], [4.29, 10.33, 43.16], [1.55, 6.55, 42.64], [4.4, 6.55, 42.59], [3.03, 8.69, 41.42], [0.18, 8.66, 41.48], [0.11, 6.7, 41.25], [4.3, 10.06, 41.23], [0.18, 11.47, 41.05], [3.03, 11.41, 40.96], [4.4, 6.87, 39.88], [1.62, 6.85, 39.87], [4.41, 9.75, 39.29], [1.61, 9.73, 39.28], [0.23, 11.98, 38.18], [3.02, 11.87, 38.17], [2.91, 9.92, 37.92], [1.55, 6.55, 37.92], [3.01, 7.97, 37.68], [0.22, 7.85, 37.67], [1.61, 10.11, 36.57], [4.41, 10.09, 36.56], [1.62, 6.25, 35.98], [4.4, 6.24, 35.96], [3.02, 8.48, 34.86], [0.22, 8.37, 34.86], [0.12, 6.43, 34.61], [4.35, 9.79, 34.61], [0.21, 11.21, 34.37], [3.01, 11.08, 34.36], [4.4, 6.61, 33.25], [1.62, 6.6, 33.25], [4.41, 9.49, 32.66], [1.61, 9.48, 32.65], [0.27, 11.67, 31.54], [3.01, 11.64, 31.55], [2.91, 9.69, 31.3], [1.54, 6.32, 31.31], [2.99, 7.75, 31.04], [0.3, 7.71, 31.1], [1.63, 9.91, 29.93], [4.35, 9.93, 29.87], [1.65, 12.67, 29.33], [4.53, 12.73, 29.34], [2.74, 8.36, 28.03], [5.52, 8.19, 28.29], [5.57, 6.23, 28.1], [4.15, 9.64, 27.92], [0.15, 10.91, 27.72], [3.02, 11.14, 27.48], [4.11, 6.42, 26.82], [3.85, 9.37, 26.03]], "relaxed_positions_A": [[3.03, 0.46, 7.25], [4.66, 6.92, 7.67], [0.66, 4.1, 8.09], [3.69, 10.93, 8.19], [2.61, 1.32, 8.69], [1.75, 8.81, 8.28], [0.17, 7.81, 8.75], [2.81, 5.28, 8.67], [3.66, 2.92, 8.74], [0.7, 1.45, 8.93], [5.27, 12.52, 9.18], [2.9, 9.95, 9.41], [4.67, 8.91, 9.76], [5.56, 3.25, 9.48], [0.96, 6.52, 9.81], [3.14, 0.13, 10.0], [1.52, 11.08, 10.11], [4.48, 4.79, 10.42], [1.3, 3.92, 10.68], [3.95, 11.17, 10.91], [2.47, 8.63, 11.2], [4.81, 2.1, 11.3], [0.23, 5.6, 11.59], [0.78, 13.23, 11.52], [2.58, 12.29, 11.62], [0.18, 9.73, 11.95], [4.84, 7.16, 12.04], [2.07, 6.02, 12.23], [3.04, 3.6, 12.4], [5.39, 0.97, 12.63], [3.58, 13.45, 12.72], [2.94, 7.65, 12.7], [2.0, 11.12, 12.96], [5.4, 4.56, 13.07], [1.23, 2.04, 13.33], [4.02, 9.25, 13.65], [1.57, 8.47, 13.76], [4.36, 2.21, 14.08], [0.18, 13.16, 14.34], [3.59, 6.59, 14.45], [2.64, 10.11, 14.68], [2.01, 4.27, 14.71], [0.19, 3.32, 14.75], [2.6, 0.67, 15.03], [3.55, 11.69, 15.21], [0.76, 10.55, 15.34], [5.39, 8.1, 15.52], [2.99, 5.45, 15.81], [4.8, 4.5, 15.84], [5.43, 12.12, 15.87], [0.8, 2.18, 16.1], [2.98, 9.07, 16.21], [1.57, 6.56, 16.47], [4.36, 0.3, 16.8], [1.22, 12.99, 16.9], [4.02, 6.73, 17.22], [2.61, 4.22, 17.48], [4.79, 11.11, 17.59], [0.15, 1.17, 17.83], [0.78, 8.79, 17.85], [2.6, 7.84, 17.89], [0.2, 5.19, 18.18], [4.83, 2.74, 18.35], [2.04, 1.6, 18.48], [2.99, 12.62, 18.66], [5.39, 9.97, 18.95], [3.58, 9.02, 18.98], [2.95, 3.18, 19.01], [2.0, 6.7, 19.24], [5.4, 0.13, 19.35], [1.23, 11.08, 19.61], [4.02, 4.82, 19.94], [1.57, 4.04, 20.04], [4.36, 11.25, 20.36], [0.19, 8.74, 20.6], [3.59, 2.13, 20.74], [2.63, 5.66, 20.98], [2.04, 13.24, 21.09], [0.21, 12.31, 21.06], [2.63, 9.72, 21.37], [3.55, 7.25, 21.52], [0.73, 6.09, 21.64], [5.39, 3.63, 21.76], [3.05, 1.01, 22.11], [4.82, 0.05, 22.17], [5.43, 7.71, 22.1], [0.72, 11.16, 22.4], [2.98, 4.64, 22.47], [1.57, 2.07, 22.78], [4.38, 9.18, 23.19], [1.28, 8.52, 23.08], [4.05, 2.27, 23.5], [2.75, 13.37, 24.01], [4.91, 6.73, 23.98], [0.19, 10.04, 24.2], [0.74, 4.31, 24.06], [2.56, 3.27, 24.22], [0.2, 0.74, 24.57], [4.78, 11.57, 24.87], [2.12, 10.76, 24.54], [2.56, 7.64, 24.98], [5.27, 5.38, 25.1], [3.51, 4.69, 25.16], [2.94, 12.14, 25.34], [1.89, 2.3, 25.51], [0.6, 8.99, 25.57], [0.96, 6.16, 26.35], [1.53, 12.88, 26.44], [1.56, 0.34, 46.5], [2.36, 3.33, 46.43], [0.25, 5.46, 44.81], [2.97, 5.43, 44.88], [2.88, 3.48, 44.67], [1.51, 0.11, 44.65], [2.96, 1.53, 44.48], [0.25, 1.49, 44.46], [1.83, 3.7, 43.11], [4.29, 3.62, 43.15], [1.56, 13.3, 42.63], [4.4, 13.29, 42.58], [3.03, 1.98, 41.41], [0.19, 1.94, 41.47], [0.11, 13.45, 41.24], [4.3, 3.34, 41.22], [0.19, 4.76, 41.04], [3.04, 4.7, 40.94], [4.41, 0.16, 39.87], [1.62, 0.14, 39.86], [4.42, 3.03, 39.28], [1.61, 3.02, 39.26], [0.23, 5.26, 38.16], [3.02, 5.15, 38.16], [2.91, 3.21, 37.91], [1.56, 13.3, 37.91], [3.01, 1.26, 37.67], [0.22, 1.13, 37.66], [1.61, 3.39, 36.55], [4.42, 3.38, 36.55], [1.62, 13.0, 35.96], [4.4, 12.99, 35.95], [3.03, 1.77, 34.85], [0.23, 1.66, 34.85], [0.12, 13.17, 34.6], [4.35, 3.07, 34.6], [0.22, 4.5, 34.35], [3.02, 4.37, 34.34], [4.41, 13.36, 33.24], [1.62, 13.34, 33.23], [4.42, 2.78, 32.65], [1.61, 2.76, 32.64], [0.31, 4.96, 31.57], [2.98, 4.9, 31.52], [2.91, 2.95, 31.3], [1.56, 13.04, 31.3], [3.01, 0.99, 31.07], [0.29, 0.94, 31.06], [1.63, 3.13, 29.94], [4.44, 3.12, 30.01], [1.58, 6.07, 29.32], [4.47, 6.13, 29.64], [3.21, 1.4, 28.28], [0.41, 1.36, 28.24], [0.25, 12.88, 27.97], [4.49, 2.75, 28.08], [0.24, 4.27, 27.84], [3.2, 4.1, 27.89], [4.44, 13.27, 26.67], [4.69, 2.49, 26.18], [1.56, 7.07, 46.5], [2.36, 10.06, 46.43], [0.25, 12.2, 44.81], [2.97, 12.17, 44.88], [2.88, 10.21, 44.67], [1.51, 6.84, 44.65], [2.96, 8.26, 44.48], [0.25, 8.22, 44.46], [1.83, 10.43, 43.11], [4.29, 10.35, 43.15], [1.56, 6.56, 42.63], [4.4, 6.56, 42.58], [3.03, 8.71, 41.41], [0.19, 8.67, 41.47], [0.11, 6.72, 41.24], [4.3, 10.07, 41.22], [0.19, 11.49, 41.04], [3.04, 11.43, 40.94], [4.41, 6.89, 39.87], [1.62, 6.87, 39.86], [4.42, 9.77, 39.28], [1.61, 9.75, 39.26], [0.23, 11.99, 38.16], [3.02, 11.88, 38.16], [2.91, 9.94, 37.91], [1.56, 6.57, 37.91], [3.01, 7.99, 37.67], [0.22, 7.86, 37.66], [1.61, 10.12, 36.55], [4.42, 10.11, 36.55], [1.62, 6.27, 35.96], [4.4, 6.26, 35.95], [3.03, 8.5, 34.85], [0.23, 8.39, 34.85], [0.12, 6.44, 34.6], [4.35, 9.8, 34.6], [0.22, 11.23, 34.35], [3.02, 11.1, 34.34], [4.41, 6.63, 33.24], [1.62, 6.61, 33.23], [4.42, 9.51, 32.65], [1.61, 9.49, 32.64], [0.29, 11.68, 31.56], [3.02, 11.66, 31.55], [2.91, 9.71, 31.3], [1.55, 6.34, 31.3], [2.99, 7.76, 31.05], [0.32, 7.74, 31.11], [1.65, 9.96, 29.93], [4.39, 9.94, 29.92], [1.68, 12.67, 29.34], [4.55, 12.74, 29.38], [2.8, 8.35, 28.18], [5.57, 8.19, 28.32], [5.59, 6.23, 28.1], [4.18, 9.63, 27.98], [0.16, 10.91, 27.71], [3.03, 11.11, 27.58], [4.12, 6.42, 26.85], [3.83, 9.32, 26.12]], "largest_force_eV_per_A": 0.1}, "notes_on_the_results": {"warnings": ["SrNb₂O₆'s bare levels, and so the dipole, are those of its partly filled plane, and may be far from a real surface's. So may the line-up, where the crystals hardly bond.", "The slab of PtF₄ carries a field, by which its levels are put 0.17 eV lower at the interface than in its middle. The values are less sure for that.", "Alone, the slab of PtF₄ has states deep in its gap, as a face that isn't fully reconstructed does. Its bare levels, the dipole and the work may therefore be far from a real surface's, and so may the line-up where the crystals hardly bond."]}, "run_times": ["structure search with the learned potential PET-MAD and D3 (228 atoms): 1,181 s on 16 vCPUs (AMD EPYC).", "r²SCAN+rVV10 potentials and edges of a bulk crystal in our DFT code, 2 runs (10 to 36 atoms): 12 to 17 s each on 16 vCPUs (AMD EPYC).", "HSE06 band edges of a bulk crystal in our DFT code (36 atoms): 12 s on 60 vCPUs (AMD EPYC).", "HSE06 band edges of a bulk crystal in our DFT code (10 atoms): 19 s on 16 vCPUs (AMD EPYC).", "r²SCAN+rVV10 relaxation of a slab in our DFT code, 4 runs (108 to 228 atoms): 155 to 3,227 s each on 16 vCPUs (Intel Xeon).", "r²SCAN+rVV10 single point of a slab in our DFT code, 3 runs (108 to 228 atoms): 89 to 292 s each on 16 vCPUs (AMD EPYC, Intel Xeon)."]}